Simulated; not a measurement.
{"formula": "SrMgAu2", "space_group": "Pnma", "property": "Bader charges", "method": {"name": "r²SCAN, with Bader's analysis of the density", "program": "our DFT code", "known_error": "In our tests on over 100 crystals, our DFT code's and VASP's mean charges of an element differed by 0.01 e in the median, and by about 0.3 e at most, in perchlorates, where our DFT code's match a calculation with all the electrons."}, "notes": ["Sites are numbered by element in the order of the structure's list, and are given only where an element's atoms differ by 0.05 e or more.", "A Bader charge is not an oxidation state: in a salt it's usually smaller, and in an alloy it also counts how the atoms share the space.", "Our own script averages the atoms' charges, and gives any maximum of the density on a bond between two like atoms of a non-metal or metalloid to those atoms.", "Electrons between the atoms, as in an electride, count as an atom's unless the density has a maximum there.", "The values leave out spin–orbit coupling."], "caution": "The crystal's structure or ground state is in some doubt; see the notes after the results.", "values": {"mean_charges_e": {"Sr": 1.44, "Mg": 1.51, "Au": -1.48}, "charges_of_unlike_sites_e": {"Au1": -1.37, "Au2": -1.58}, "mean_basin_volumes_Å3": {"Sr": 19.8, "Mg": 7.2, "Au": 35.7}}, "structure": {"cell": {"a": 7.96, "b": 4.519, "c": 10.93}, "sites": [["Sr", "4c", 0.1492, 0.25, 0.1391], ["Mg", "4c", 0.4738, 0.25, 0.8974], ["Au", "4c", 0.1414, 0.25, 0.8161], ["Au", "4c", 0.2238, 0.25, 0.4365]], "relaxed_in": "r²SCAN", "starting_structure": "a guess, made by putting other elements into another crystal's structure, and relaxing or resizing it with learned potentials"}, "ground_state": {"method": "r²SCAN", "program": "our DFT code", "energy_above_hull_meV_per_atom": 0, "magnetic_order": "none"}, "notes_on_the_results": {"notes": ["The remaining notes are on the crystal's structure and ground state.", "Learned potentials relaxed some other structures of this formula and put them higher, and DFT didn't calculate them, so one may still be lower."]}, "run_times": {"this_property": ["Our DFT code, r²SCAN single point with Bader charges (16 atoms, 240 k-points): 34 s on 16 vCPUs (Intel Xeon)."]}}